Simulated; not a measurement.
{"material": "F-43m CdSe(110) on Fm-3m CaF₂(110)", "family": "junctions of semiconductors and insulators", "design": {"substrate": "CaF2", "film": "CdSe F-43m", "fit": 1}, "method": "One abrupt interface between two stoichiometric slabs in vacuum, at 0 K, with the film strained to the substrate. Indices are on the axes of each space group's standard setting. Each crystal was relaxed beforehand in r²SCAN+rVV10 in VASP. The learned potential PET-MAD ranked its faces and endings, and with D3 chose the arrangement, and but for magnetic metals and some other magnets set the film's thinning and inner displacements and each slab's far face, which DFT holds as they are. r²SCAN+rVV10 in our DFT code (PAW, 480 eV, dipole correction) relaxed up to 6 Å on each side of the interface, and the same atoms of each slab alone, for up to three pairs of endings. The values are those of the pair with the highest work of separation less the cost of its two cuts, which is the potential's less what the bare slabs gain in DFT. Band edges are those of the unstrained bulk crystals in HSE06, plus any spin–orbit shift from r²SCAN in VASP, lined up by the atoms' potentials in each slab's middle, and followed to the interface along any field there.", "check_against_measurements": {"summary": "The valence offsets were compared with published measurements on 103 pairs, whatever face was measured, and the conduction offsets on 40, many of them derived from measured gaps. They were 0.91 and 0.93 eV off (root mean square). Half of the valence offsets were within 0.38 eV, but 19 missed by over 1 eV, and the worst by 3.9 eV. Sorted afterwards, those with a face that is said to be made neutral by a partly filled plane, or with a warning of a field, did no better than predicting no change, and those with a gap of over 6 eV were about 1.2 eV off. The work and the dipole are unchecked. About a fifth of the library was added after this comparison: most of its magnets, ordered alloys and semimetals, every crystal of over 24 atoms, and those with Pr, Nd or a noble gas.", "properties": {"valence offset": {"bar": "missed, with a mean error in a change of 0.92 eV, against a bar of 0.35 and 1.76 for predicting no change", "least_change_taken_as_resolved": "0.95 eV"}, "conduction offset": {"bar": "missed, with a mean error in a change of 0.70 eV, against a bar of 0.35 and 1.42 for predicting no change", "least_change_taken_as_resolved": "0.95 eV"}}}, "known_limit": "Our DFT code often warns that a k-mesh, which is shifted off Γ, lacks the crystal's symmetry. For 107 bulk crystals with that warning, the HSE06 gaps were within 0.1 eV of VASP's. Its effect on the slabs is untested.", "warnings": ["Nothing tests how far the two crystals would react in time, or whether this interface could be grown. Other faces, endings or oxygen contents can give very different values."], "substrate": {"formula": "CaF2", "space_group": "Fm-3m", "lattice_lengths_A": [5.427, 5.427, 5.427], "face": "(110)", "cells_in_the_ending": 1, "outer_planes_before_relaxing": "CaF₂, CaF₂ at 1.9 Å", "on_the_relaxed_bare_face": "each element's outermost atom lies at a depth of 0.0 Å for F and 0.2 Å for Ca", "hse06_gap_eV": 9.49, "r2scan_rvv10_gap_without_spin_orbit_coupling_eV": 7.94, "spin_orbit_coupling_included": false, "bare_ionisation_energy_eV": 8.78, "bare_electron_affinity_eV": -0.71}, "film": {"formula": "CdSe", "space_group": "F-43m", "lattice_lengths_A": [6.111, 6.111, 6.111], "face": "(110)", "cells_in_the_ending": 1, "outer_planes_before_relaxing": "CdSe, CdSe at 2.2 Å", "on_the_relaxed_bare_face": "each element's outermost atom lies at a depth of 0.0 Å for Se and 0.7 Å for Cd", "note": "The lattice lengths are the unstrained crystal's, and the bare levels the strained film's.", "hse06_gap_eV": 1.39, "r2scan_rvv10_gap_without_spin_orbit_coupling_eV": 1.01, "spin_orbit_coupling_included": true, "bare_ionisation_energy_eV": 6.18, "bare_electron_affinity_eV": 4.78}, "fit": "3 cells of CdSe(110) on 4 of CaF₂(110), with [1-1-2] along [1-10], in 83.3 Å² and 186 atoms; the film is strained by +2.5% and +2.5% in the plane and −2.4% along its normal", "values": {"valence_offset_eV": 3.63, "conduction_offset_eV": -4.47, "work_of_separation_J_per_m2": 0.3, "shortest_distance_across_A": 2.26, "interface_dipole_eV": 1.03, "alignment": "straddling (type I), with the lower conduction edge in CdSe and the higher valence edge in CdSe"}, "standard_errors": {}, "definitions": {"valence_offset_eV": "The film's valence edge less the substrate's.", "conduction_offset_eV": "The film's conduction edge less the substrate's.", "work_of_separation_J_per_m2": "The energy to part the interface into two relaxed slabs, with the film still strained.", "shortest_distance_across_A": "The shortest distance between an atom of the substrate and one of the film.", "interface_dipole_eV": "How far joining raises the film's levels against the substrate's, from where a common vacuum level puts them."}, "search": ["the learned potential PET-MAD, with D3's dispersion, relaxed 32 placings, and has a work of separation of 0.38 J/m² for this one", "CaF₂ ends, before relaxing and in one cell of its face, in CaF₂, CaF₂ at 1.9 Å", "CdSe ends, before relaxing and in one cell of its face, in CdSe, CdSe at 2.2 Å"], "other_endings": [], "bonding": "shortest distance across 2.26 Å (Cd–F, the film's atom first); contacts within 1.17 times their covalent radii and 0.7 Å of both atoms' shortest: Cd–F 1.2 per nm² at 2.26 Å, Se–Ca 2.4 per nm² at 3.07–3.17 Å, Cd–Ca 1.2 per nm² at 3.66 Å", "structure": {"cell_A": [[7.675, 0.0, 0.0], [0.0, 10.854, 0.0], [0.0, 0.0, 56.0]], "symbols": "Ca F F Ca F F Ca F F Ca F F Ca F F Ca F F Ca F F Ca F F Ca F F Ca F F Ca F F Ca F F Ca F F Ca F F Ca F F Ca F F Ca F F Ca F F Ca F F Ca F F Ca F F Ca F F Ca F F Ca F F Ca F F Ca F F Ca F F Ca F F Ca F F Ca F F Ca F F Ca F F Ca F F Ca F F Ca F F Ca F F Ca F F Ca F F Ca F F Ca F F Cd Se Cd Se Cd Se Cd Se Cd Se Cd Se Cd Se Cd Se Cd Se Cd Se Cd Se Cd Se Cd Se Cd Se Cd Se Cd Se Cd Se Cd Se Cd Se Cd Se Cd Se Cd Se Cd Se Cd Se Cd Se Cd Se Cd Se Cd Se Cd Se Cd Se Cd Se Cd Se Cd Se", "substrate_atoms": 120, "positions_from_the_learned_potential_A": [[1.92, 2.71, 7.6], [0.0, 4.0, 7.42], [0.0, 1.43, 7.41], [0.0, 10.85, 9.27], [1.92, 1.35, 9.37], [1.92, 4.08, 9.38], [1.92, 2.71, 11.29], [0.0, 4.07, 11.26], [0.0, 1.35, 11.26], [0.0, 0.0, 13.19], [1.92, 1.36, 13.19], [1.92, 4.07, 13.19], [1.92, 2.71, 15.11], [0.0, 4.07, 15.11], [0.0, 1.36, 15.11], [0.0, 0.0, 17.03], [1.92, 1.36, 17.03], [1.92, 4.07, 17.03], [1.92, 2.71, 18.94], [0.0, 4.07, 18.94], [0.0, 1.36, 18.94], [7.65, 10.84, 20.8], [1.92, 1.32, 20.83], [1.92, 4.07, 20.82], [1.91, 2.64, 22.68], [0.24, 4.13, 22.91], [7.63, 1.39, 22.67], [7.67, 0.05, 24.5], [1.85, 1.43, 24.57], [1.94, 4.29, 25.59], [1.92, 8.14, 7.6], [0.0, 9.43, 7.42], [0.0, 6.85, 7.41], [0.0, 5.43, 9.27], [1.92, 6.78, 9.37], [1.92, 9.5, 9.38], [1.92, 8.14, 11.29], [0.0, 9.5, 11.26], [0.0, 6.78, 11.26], [0.0, 5.43, 13.19], [1.92, 6.78, 13.19], [1.92, 9.5, 13.19], [1.92, 8.14, 15.11], [0.0, 9.5, 15.11], [0.0, 6.78, 15.11], [0.0, 5.43, 17.03], [1.92, 6.78, 17.03], [1.92, 9.5, 17.03], [1.92, 8.14, 18.94], [0.0, 9.5, 18.94], [0.0, 6.78, 18.94], [0.0, 5.45, 20.89], [1.91, 6.79, 20.94], [1.92, 9.48, 20.87], [1.92, 8.17, 22.87], [7.66, 9.51, 22.74], [7.57, 6.82, 22.9], [0.02, 5.5, 24.72], [1.96, 6.69, 24.6], [1.91, 9.64, 24.65], [5.76, 2.71, 7.6], [3.84, 4.0, 7.42], [3.84, 1.43, 7.41], [3.84, 10.85, 9.27], [5.76, 1.35, 9.37], [5.76, 4.08, 9.38], [5.76, 2.71, 11.29], [3.84, 4.07, 11.26], [3.84, 1.35, 11.26], [3.84, 0.0, 13.19], [5.76, 1.36, 13.19], [5.76, 4.07, 13.19], [5.76, 2.71, 15.11], [3.84, 4.07, 15.11], [3.84, 1.36, 15.11], [3.84, 0.0, 17.03], [5.76, 1.36, 17.03], [5.76, 4.07, 17.03], [5.76, 2.71, 18.94], [3.84, 4.07, 18.94], [3.84, 1.36, 18.94], [3.85, 10.84, 20.83], [5.75, 1.37, 20.84], [5.77, 4.09, 20.96], [5.76, 2.74, 22.84], [3.65, 4.08, 22.86], [3.87, 1.38, 22.73], [3.82, 0.09, 24.6], [5.78, 1.4, 24.72], [5.8, 4.36, 24.36], [5.76, 8.14, 7.6], [3.84, 9.43, 7.42], [3.84, 6.85, 7.41], [3.84, 5.43, 9.27], [5.76, 6.78, 9.37], [5.76, 9.5, 9.38], [5.76, 8.14, 11.29], [3.84, 9.5, 11.26], [3.84, 6.78, 11.26], [3.84, 5.43, 13.19], [5.76, 6.78, 13.19], [5.76, 9.5, 13.19], [5.76, 8.14, 15.11], [3.84, 9.5, 15.11], [3.84, 6.78, 15.11], [3.84, 5.43, 17.03], [5.76, 6.78, 17.03], [5.76, 9.5, 17.03], [5.76, 8.14, 18.94], [3.84, 9.5, 18.94], [3.84, 6.78, 18.94], [3.84, 5.45, 20.87], [5.77, 6.8, 20.88], [5.75, 9.49, 20.88], [5.73, 8.2, 22.89], [3.84, 9.52, 22.78], [3.92, 6.8, 22.81], [3.84, 5.45, 24.64], [5.6, 6.89, 25.12], [5.75, 9.64, 24.73], [5.62, 6.92, 47.89], [0.19, 8.05, 48.59], [1.42, 7.19, 46.44], [1.37, 4.51, 46.31], [5.26, 7.19, 44.18], [0.1, 8.12, 44.26], [1.39, 7.21, 42.13], [1.34, 4.53, 42.12], [5.23, 7.21, 40.02], [0.07, 8.14, 40.02], [1.39, 7.21, 37.91], [1.34, 4.53, 37.91], [5.23, 7.21, 35.8], [0.07, 8.14, 35.8], [1.39, 7.21, 33.69], [1.34, 4.53, 33.69], [5.24, 7.23, 31.54], [0.11, 8.12, 31.54], [1.43, 7.19, 29.35], [1.3, 4.52, 29.47], [5.56, 7.13, 27.49], [0.26, 8.13, 27.2], [0.51, 10.54, 47.89], [2.75, 0.82, 48.59], [3.98, 10.8, 46.44], [3.93, 8.12, 46.31], [0.15, 10.8, 44.18], [2.66, 0.89, 44.26], [3.95, 10.82, 42.13], [3.9, 8.14, 42.12], [0.11, 10.82, 40.02], [2.62, 0.91, 40.02], [3.95, 10.82, 37.91], [3.9, 8.14, 37.91], [0.11, 10.82, 35.8], [2.62, 0.91, 35.8], [3.95, 10.82, 33.69], [3.9, 8.14, 33.69], [0.17, 10.79, 31.66], [2.65, 0.91, 31.6], [4.04, 10.8, 29.51], [3.96, 8.14, 29.39], [0.53, 10.55, 28.07], [2.76, 0.83, 27.41], [3.07, 3.31, 47.89], [5.3, 4.44, 48.59], [6.54, 3.57, 46.44], [6.48, 0.89, 46.31], [2.7, 3.57, 44.18], [5.22, 4.5, 44.26], [6.51, 3.59, 42.13], [6.46, 0.91, 42.12], [2.67, 3.59, 40.02], [5.18, 4.53, 40.02], [6.51, 3.59, 37.91], [6.46, 0.91, 37.91], [2.67, 3.59, 35.8], [5.18, 4.53, 35.8], [6.51, 3.59, 33.69], [6.46, 0.91, 33.69], [2.66, 3.6, 31.55], [5.16, 4.55, 31.63], [6.45, 3.66, 29.47], [6.5, 0.95, 29.57], [2.73, 3.44, 27.51], [5.15, 4.52, 27.4]], "relaxed_positions_A": [[1.92, 2.71, 7.6], [0.0, 4.0, 7.42], [0.0, 1.43, 7.41], [0.0, 10.85, 9.27], [1.92, 1.35, 9.37], [1.92, 4.08, 9.38], [1.92, 2.71, 11.29], [0.0, 4.07, 11.26], [0.0, 1.35, 11.26], [0.0, 0.0, 13.19], [1.92, 1.36, 13.19], [1.92, 4.07, 13.19], [1.92, 2.71, 15.11], [0.0, 4.07, 15.11], [0.0, 1.36, 15.11], [0.0, 0.0, 17.03], [1.92, 1.36, 17.03], [1.92, 4.07, 17.03], [1.92, 2.71, 18.94], [0.0, 4.07, 18.94], [0.0, 1.36, 18.94], [7.65, 10.84, 20.81], [1.92, 1.32, 20.82], [1.92, 4.07, 20.8], [1.91, 2.65, 22.67], [0.26, 4.15, 22.89], [7.62, 1.4, 22.65], [7.66, 0.07, 24.5], [1.84, 1.44, 24.53], [1.97, 4.29, 25.55], [1.92, 8.14, 7.6], [0.0, 9.43, 7.42], [0.0, 6.85, 7.41], [0.0, 5.43, 9.27], [1.92, 6.78, 9.37], [1.92, 9.5, 9.38], [1.92, 8.14, 11.29], [0.0, 9.5, 11.26], [0.0, 6.78, 11.26], [0.0, 5.43, 13.19], [1.92, 6.78, 13.19], [1.92, 9.5, 13.19], [1.92, 8.14, 15.11], [0.0, 9.5, 15.11], [0.0, 6.78, 15.11], [0.0, 5.43, 17.03], [1.92, 6.78, 17.03], [1.92, 9.5, 17.03], [1.92, 8.14, 18.94], [0.0, 9.5, 18.94], [0.0, 6.78, 18.94], [0.0, 5.45, 20.9], [1.91, 6.79, 20.92], [1.91, 9.49, 20.85], [1.91, 8.18, 22.85], [7.65, 9.52, 22.73], [7.56, 6.82, 22.87], [0.02, 5.51, 24.72], [1.95, 6.68, 24.54], [1.9, 9.66, 24.61], [5.76, 2.71, 7.6], [3.84, 4.0, 7.42], [3.84, 1.43, 7.41], [3.84, 10.85, 9.27], [5.76, 1.35, 9.37], [5.76, 4.08, 9.38], [5.76, 2.71, 11.29], [3.84, 4.07, 11.26], [3.84, 1.35, 11.26], [3.84, 0.0, 13.19], [5.76, 1.36, 13.19], [5.76, 4.07, 13.19], [5.76, 2.71, 15.11], [3.84, 4.07, 15.11], [3.84, 1.36, 15.11], [3.84, 0.0, 17.03], [5.76, 1.36, 17.03], [5.76, 4.07, 17.03], [5.76, 2.71, 18.94], [3.84, 4.07, 18.94], [3.84, 1.36, 18.94], [3.85, 10.84, 20.83], [5.74, 1.36, 20.82], [5.77, 4.08, 20.93], [5.75, 2.74, 22.82], [3.65, 4.09, 22.84], [3.86, 1.39, 22.71], [3.81, 0.09, 24.59], [5.77, 1.42, 24.68], [5.8, 4.41, 24.26], [5.76, 8.14, 7.6], [3.84, 9.43, 7.42], [3.84, 6.85, 7.41], [3.84, 5.43, 9.27], [5.76, 6.78, 9.37], [5.76, 9.5, 9.38], [5.76, 8.14, 11.29], [3.84, 9.5, 11.26], [3.84, 6.78, 11.26], [3.84, 5.43, 13.19], [5.76, 6.78, 13.19], [5.76, 9.5, 13.19], [5.76, 8.14, 15.11], [3.84, 9.5, 15.11], [3.84, 6.78, 15.11], [3.84, 5.43, 17.03], [5.76, 6.78, 17.03], [5.76, 9.5, 17.03], [5.76, 8.14, 18.94], [3.84, 9.5, 18.94], [3.84, 6.78, 18.94], [3.84, 5.45, 20.87], [5.76, 6.79, 20.86], [5.74, 9.49, 20.87], [5.73, 8.2, 22.9], [3.83, 9.53, 22.76], [3.92, 6.81, 22.78], [3.84, 5.47, 24.63], [5.61, 6.91, 25.07], [5.73, 9.67, 24.69], [5.65, 6.93, 47.86], [0.22, 8.06, 48.56], [1.45, 7.19, 46.41], [1.4, 4.51, 46.28], [5.29, 7.19, 44.15], [0.13, 8.13, 44.23], [1.42, 7.21, 42.1], [1.37, 4.53, 42.1], [5.26, 7.21, 39.99], [0.1, 8.15, 39.99], [1.42, 7.21, 37.88], [1.37, 4.53, 37.88], [5.26, 7.21, 35.77], [0.1, 8.15, 35.77], [1.42, 7.21, 33.66], [1.37, 4.53, 33.66], [5.26, 7.23, 31.54], [0.13, 8.13, 31.51], [1.46, 7.18, 29.36], [1.32, 4.52, 29.44], [5.59, 7.12, 27.5], [0.29, 8.11, 27.18], [0.54, 10.55, 47.86], [2.78, 0.82, 48.56], [4.01, 10.81, 46.41], [3.96, 8.13, 46.28], [0.18, 10.81, 44.15], [2.69, 0.89, 44.23], [3.98, 10.83, 42.1], [3.93, 8.15, 42.1], [0.14, 10.83, 39.99], [2.65, 0.91, 39.99], [3.98, 10.83, 37.88], [3.93, 8.15, 37.88], [0.14, 10.83, 35.77], [2.65, 0.91, 35.77], [3.98, 10.83, 33.66], [3.93, 8.15, 33.66], [0.18, 10.8, 31.63], [2.67, 0.92, 31.57], [4.07, 10.79, 29.5], [3.98, 8.13, 29.37], [0.58, 10.52, 28.08], [2.79, 0.82, 27.4], [3.1, 3.31, 47.86], [5.34, 4.44, 48.56], [6.57, 3.58, 46.41], [6.51, 0.9, 46.28], [2.73, 3.58, 44.15], [5.25, 4.51, 44.23], [6.54, 3.6, 42.1], [6.49, 0.91, 42.1], [2.7, 3.6, 39.99], [5.21, 4.53, 39.99], [6.54, 3.6, 37.88], [6.49, 0.91, 37.88], [2.7, 3.6, 35.77], [5.21, 4.53, 35.77], [6.54, 3.6, 33.66], [6.49, 0.91, 33.66], [2.68, 3.6, 31.54], [5.18, 4.54, 31.59], [6.46, 3.65, 29.45], [6.53, 0.95, 29.53], [2.76, 3.45, 27.5], [5.19, 4.52, 27.33]], "largest_force_eV_per_A": 0.055}, "run_times": ["structure search with the learned potential PET-MAD and D3 (186 atoms): 370 s on 16 vCPUs (AMD EPYC).", "r²SCAN+rVV10 potentials and edges of a bulk crystal in our DFT code, 2 runs (2 to 3 atoms): 6 to 9 s each on 16 vCPUs (Intel Xeon).", "HSE06 band edges of a bulk crystal in our DFT code, 2 runs (2 to 3 atoms): 5 to 11 s each on 16 vCPUs (Intel Xeon).", "r²SCAN+rVV10 relaxation of a slab in our DFT code, 3 runs (66 to 186 atoms): 50 to 603 s each on 16 vCPUs (AMD EPYC).", "r²SCAN+rVV10 single point of a slab in our DFT code, 3 runs (66 to 186 atoms): 64 to 297 s each on 16 vCPUs (AMD EPYC)."]}